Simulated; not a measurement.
{"material": "F-43m ZnSe(110) on P2₁2₁2₁ Tl₂S₅(001)", "family": "junctions of semiconductors and insulators", "design": {"substrate": "Tl2S5", "film": "ZnSe", "fit": 1}, "method": "Our DFT code. r²SCAN+rVV10 with PAW at 480 eV and a dipole correction, on two stoichiometric slabs that meet at one interface, in vacuum. A metal's slab is about 12 Å thick, and another's about 18 to 22 Å, or less in the densest crystals. The learned potential PET-MAD, with D3, thins the strained film, relaxes each slab's far face, and searches the placings of a few stored endings. It moves a magnetic metal, and some other magnets, only as a whole, and those thin as a usual metal does. For up to three pairs of endings, DFT then relaxes up to 6 Å on each side of the interface, with the rest of the film rigid, and the same atoms of each slab alone. The values are those of the pair with the highest work of separation less the cost of its two cuts, which is the potential's less what the bare slabs gain in DFT. Band edges are the unstrained bulk crystals' in HSE06, plus spin–orbit shifts from r²SCAN in VASP where an element is as heavy as Cu (in a magnet, only with Se, Br, Te or I). They are lined up by the atoms' potentials in each slab's middle, and followed to the interface along any field there. Where a metal's carriers enter r²SCAN's own bands, they are read just behind the relaxed atoms. The crystals were relaxed once beforehand in VASP's r²SCAN+rVV10, and PET-MAD ranked their faces.", "check_against_measurements": {"summary": "The valence offsets were compared with published measurements on 103 pairs, whatever face was measured, and the conduction offsets on 40, many of them derived from measured gaps. They were 0.91 and 0.93 eV off (root mean square). Half of the valence offsets were within 0.38 eV, but 19 missed by over 1 eV, and the worst by 3.9 eV. Sorted afterwards, those with a face that is said to be made neutral by a partly filled plane, or with a warning of a field, did no better than predicting no change, and those with a gap of over 6 eV were about 1.2 eV off. The work and the dipole are unchecked. About a fifth of the library was added after this comparison: most of its magnets, ordered alloys and semimetals, every crystal of over 24 atoms, and those with Pr, Nd or a noble gas.", "properties": {"valence offset": {"bar": "missed, with a mean error in a change of 0.92 eV, against a bar of 0.35 and 1.76 for predicting no change", "least_change_taken_as_resolved": "0.95 eV"}, "conduction offset": {"bar": "missed, with a mean error in a change of 0.70 eV, against a bar of 0.35 and 1.42 for predicting no change", "least_change_taken_as_resolved": "0.95 eV"}}}, "known_limit": "Our DFT code often warns that a k-mesh, which is shifted off Γ, lacks the crystal's symmetry. For 107 bulk crystals with that warning, the HSE06 gaps were within 0.1 eV of VASP's. Its effect on the slabs is untested.", "no_result": "The band edges of bulk Tl₂S₅ couldn't be calculated, so no DFT was run on the interface. The electrons did not reach self-consistency.", "run_times": ["r²SCAN+rVV10 potentials and edges of a bulk crystal in our DFT code, 2 runs (2 to 28 atoms): 5 to 10 s each on 16 vCPUs (AMD EPYC, Intel Xeon).", "HSE06 band edges of a bulk crystal in our DFT code (28 atoms): 12 s on 60 vCPUs (AMD EPYC).", "HSE06 band edges of a bulk crystal in our DFT code (2 atoms): 6 s on 16 vCPUs (AMD EPYC).", "structure search with the learned potential PET-MAD and D3 (246 atoms): 493 s on 16 vCPUs (AMD EPYC)."]}